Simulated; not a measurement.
{"material": "Fm-3m TaN(100) on P-3m1 HfS₂(0001)", "family": "metals on semiconductors and insulators", "design": {"substrate": "HfS2", "film": "TaN Fm-3m", "fit": 1}, "method": "One abrupt interface between two stoichiometric slabs in vacuum, at 0 K, with the film strained to the substrate. Indices are on the axes of each space group's standard setting. Each crystal was relaxed beforehand in r²SCAN+rVV10 in VASP. The learned potential PET-MAD ranked its faces and endings, and with D3 chose the arrangement, and but for magnetic metals and some other magnets set the film's thinning and inner displacements and each slab's far face, which DFT holds as they are. r²SCAN+rVV10 in our DFT code (PAW, 480 eV, dipole correction) relaxed up to 6 Å on each side of the interface, and the same atoms of each slab alone, for up to three pairs of endings. The values are those of the pair with the highest work of separation less the cost of its two cuts, which is the potential's less what the bare slabs gain in DFT. Band edges are those of the unstrained bulk crystals in HSE06, plus any spin–orbit shift from r²SCAN in VASP, lined up by the atoms' potentials in each slab's middle, and followed to the interface along any field there.", "check_against_measurements": {"summary": "The barriers were compared with published measurements on 249 pairs, whatever face was measured and with a pair's two barriers related by its measured gap, and were 0.45 eV off for electrons and 0.53 for holes (root mean square), with the largest misses on wide gaps. Their differences between two substrates under one metal beat predicting none, though for electrons only narrowly without the gaps of over 5 eV, but those between two metals on one substrate didn't: they were 0.44 eV off against 0.38, though 70% of those measured at 0.2 eV or more had the right sign. The works were compared with those of 62 pairs, mostly from liquid drops on ceramics or glass and then raised by 28% (the median by which the solid metals' calculated surface energies exceed their liquids' measured surface tensions), and were 0.76 J/m² too high on average, most of all on nitrides, SiC and diamond, and their differences were worse than predicting none (1.04 against 0.54 J/m²). The dipole is unchecked. Where two metals' barriers were calculated to differ by 0.65 eV or more, the measured difference was typically a third of that, so a ranking of metals is the calculation's, and may not hold in real contacts. The 25 electron barriers that were calculated at 0.6 eV or less, with 1.5 eV or more for holes, were 0.5 eV too low on average. About a fifth of the library was added after this comparison: most of its magnets, ordered alloys and semimetals, every crystal of over 24 atoms, and those with Pr, Nd or a noble gas. Eleven electron barriers with those metals, seven of them Cr's, were then 0.77 eV off, or 0.43 without Cr on BN, which was 2.2 eV too low. Three more were stopped unfinished.", "properties": {"electron barrier": {"bar": "missed, with an error in a change of substrate of 0.63 eV, against a bar of 0.40 and 1.31 for predicting no change", "least_change_taken_as_resolved": "0.65 eV"}, "hole barrier": {"bar": "missed, with an error in a change of substrate of 0.80 eV, against a bar of 0.40 and 1.71 for predicting no change", "least_change_taken_as_resolved": "0.8 eV"}}, "failed": {"a barrier's change between two metals on one substrate": "an error of 0.44 eV, against a bar of 0.40 and 0.38 for predicting no change", "work of separation": "an error in a change of 1.04 J/m², against a bar of 0.45 and 0.54 for predicting no change"}}, "known_limit": "Against measurements of liquid metals on crystals with a gap, this method's works of separation did worse than predicting no change. They are those of ideal, clean faces, and can be many times the measured ones, above all on diamond, SiC and nitrides.", "warnings": ["Nothing tests how far the two crystals would react in time, or whether this interface could be grown. Other faces, endings or oxygen contents can give very different values."], "caution": "Some of these results are doubtful; see the notes after them.", "substrate": {"formula": "HfS2", "space_group": "P-3m1", "lattice_lengths_A": [3.63, 3.63, 5.885], "face": "(0001)", "cells_in_the_ending": 1, "outer_planes_before_relaxing": "S, Hf at 1.4 Å, S at 2.9 Å", "on_the_relaxed_bare_face": "each element's outermost atom lies at a depth of 0.0 Å for S and 1.4 Å for Hf", "hse06_gap_eV": 1.85, "r2scan_rvv10_gap_without_spin_orbit_coupling_eV": 1.33, "spin_orbit_coupling_included": true, "bare_ionisation_energy_eV": 6.81, "bare_electron_affinity_eV": 4.96}, "film": {"formula": "TaN", "space_group": "Fm-3m", "lattice_lengths_A": [4.389, 4.389, 4.389], "face": "(100)", "cells_in_the_ending": 1, "outer_planes_before_relaxing": "TaN, TaN at 2.2 Å", "on_the_relaxed_bare_face": "each element's outermost atom lies at a depth of 0.0 Å for N and 0.4 Å for Ta", "note": "The lattice lengths are the unstrained crystal's, and the bare levels the strained film's.", "bare_work_function_eV": 3.14}, "fit": "6 cells of TaN(100) on 5 of HfS₂(0001), with [01-1] along [1-100], in 57.1 Å² and 132 atoms; the film is strained by +1.3% and −2.5% in the plane and +0.6% along its normal", "values": {"electron_barrier_eV": 0.21, "hole_barrier_eV": 1.63, "work_of_separation_J_per_m2": 1.28, "shortest_distance_across_A": 2.6, "interface_dipole_eV": -2.03}, "standard_errors": {"electron_barrier_eV": 0.2, "hole_barrier_eV": 0.2, "interface_dipole_eV": 0.2}, "definitions": {"electron_barrier_eV": "The substrate's conduction edge less the Fermi level.", "hole_barrier_eV": "The Fermi level less the substrate's valence edge.", "work_of_separation_J_per_m2": "The energy to part the interface into two relaxed slabs, with the film still strained.", "shortest_distance_across_A": "The shortest distance between an atom of the substrate and one of the film.", "interface_dipole_eV": "How far joining raises the film's levels against the substrate's, from where a common vacuum level puts them.", "standard_errors": "Rough allowances for tied endings, a field in a slab, charge in r²SCAN's bands or a semimetal's gap on the k-mesh. They aren't statistical, and leave out the method's own error."}, "search": ["the learned potential PET-MAD, with D3's dispersion, relaxed 32 placings, and has a work of separation of 1.35 J/m² for this one", "HfS₂ ends, before relaxing and in one cell of its face, in S, Hf at 1.4 Å, S at 2.9 Å", "TaN ends, before relaxing and in one cell of its face, in TaN, TaN at 2.2 Å"], "other_endings": [], "bonding": "shortest distance across 2.60 Å (Ta–S, the film's atom first); contacts within 1.17 times their covalent radii and 0.7 Å of both atoms' shortest: Ta–S 10.5 per nm² at 2.60–2.92 Å", "structure": {"cell_A": [[0.0, 6.287, 0.0], [-9.075, -3.144, 0.0], [0.0, 0.0, 48.0]], "symbols": "S Hf S S Hf S S Hf S S Hf S S Hf S S Hf S S Hf S S Hf S S Hf S S Hf S S Hf S S Hf S S Hf S S Hf S S Hf S S Hf S S Hf S S Hf S S Hf S S Hf S Ta N Ta N Ta N Ta N Ta N Ta N Ta N Ta N Ta N Ta N Ta N Ta N Ta N Ta N Ta N Ta N Ta N Ta N Ta N Ta N Ta N Ta N Ta N Ta N Ta N Ta N Ta N Ta N Ta N Ta N Ta N Ta N Ta N Ta N Ta N Ta N", "substrate_atoms": 60, "positions_from_the_learned_potential_A": [[-5.45, 1.04, 6.81], [-7.27, -0.01, 8.24], [-7.26, 2.09, 9.68], [-5.44, 1.05, 12.69], [-7.26, 0.0, 14.12], [-7.26, 2.1, 15.56], [-5.44, 1.05, 18.57], [-7.26, 0.0, 20.01], [-7.26, 2.1, 21.44], [-5.46, 1.08, 24.36], [-7.25, 0.03, 25.76], [-7.35, 2.1, 27.31], [-1.82, 1.04, 6.81], [-3.64, -0.01, 8.24], [-3.63, 2.09, 9.68], [-1.81, 1.05, 12.69], [-3.63, 0.0, 14.12], [-3.63, 2.1, 15.56], [-1.81, 1.05, 18.57], [-3.63, 0.0, 20.01], [-3.63, 2.1, 21.44], [-1.8, 1.09, 24.37], [-3.63, 0.02, 25.72], [-3.63, 2.09, 27.25], [-3.63, 4.18, 6.81], [-5.45, 3.13, 8.24], [-5.45, -1.06, 9.68], [-3.63, 4.19, 12.69], [-5.44, 3.14, 14.12], [-5.44, -1.05, 15.56], [-3.63, 4.19, 18.57], [-5.44, 3.14, 20.01], [-5.44, -1.05, 21.44], [-3.63, 4.18, 24.38], [-5.45, 3.16, 25.79], [-5.39, -1.02, 27.28], [-7.26, -2.1, 6.81], [-0.01, 6.27, 8.24], [-0.0, 2.09, 9.68], [-7.26, -2.1, 12.69], [0.0, 0.0, 14.12], [-0.0, 2.1, 15.56], [-7.26, -2.1, 18.57], [0.0, 0.0, 20.01], [-0.0, 2.1, 21.44], [-7.24, -2.08, 24.38], [-0.0, 0.03, 25.76], [-8.98, -1.04, 27.31], [-0.0, 4.18, 6.81], [-1.82, 3.13, 8.24], [-1.82, 5.23, 9.68], [-0.0, 4.19, 12.69], [-1.81, 3.14, 14.12], [-1.81, 5.24, 15.56], [-0.0, 4.19, 18.57], [-1.81, 3.14, 20.01], [-1.81, 5.24, 21.44], [-0.01, 4.2, 24.38], [-1.81, 3.16, 25.8], [-1.86, 5.27, 27.28], [-0.61, 0.45, 40.83], [-8.17, 2.02, 41.19], [-8.17, 2.11, 38.9], [-0.61, 0.55, 38.65], [-0.61, 0.49, 36.43], [-8.17, 2.05, 36.64], [-8.24, 2.17, 34.43], [-0.66, 0.65, 34.17], [-0.67, 0.59, 31.95], [-8.23, 2.2, 32.18], [-8.01, 2.11, 29.9], [-0.59, 0.49, 29.76], [-0.61, 3.59, 40.83], [-8.17, -1.12, 41.19], [-8.17, -1.03, 38.9], [-0.61, 3.69, 38.65], [-0.61, 3.63, 36.43], [-8.17, -1.09, 36.64], [-8.09, -1.07, 34.43], [-0.55, 3.61, 34.16], [-0.53, 3.64, 31.95], [-8.1, -1.11, 32.18], [-8.31, -1.03, 29.9], [-0.61, 3.75, 29.75], [-3.63, 0.45, 40.83], [-2.12, 5.17, 41.19], [-2.12, 5.26, 38.9], [-3.63, 0.55, 38.65], [-3.64, 0.49, 36.43], [-2.12, 5.2, 36.64], [-2.03, 5.22, 34.44], [-3.57, 0.46, 34.17], [-3.56, 0.49, 31.96], [-2.06, 5.18, 32.19], [-2.08, 5.27, 29.91], [-3.63, 0.52, 29.76], [-3.63, 3.59, 40.83], [-2.12, 2.02, 41.19], [-2.12, 2.11, 38.9], [-3.63, 3.69, 38.65], [-3.64, 3.63, 36.43], [-2.12, 2.05, 36.64], [-2.2, 2.17, 34.43], [-3.69, 3.8, 34.16], [-3.7, 3.74, 31.95], [-2.17, 2.2, 32.2], [-2.16, 2.12, 29.98], [-3.61, 3.71, 29.74], [-6.66, 0.45, 40.83], [-5.14, -1.12, 41.19], [-5.15, -1.03, 38.9], [-6.66, 0.55, 38.65], [-6.66, 0.49, 36.43], [-5.15, -1.09, 36.64], [-5.23, -0.97, 34.43], [-6.71, 0.65, 34.17], [-6.74, 0.59, 31.95], [-5.2, -0.94, 32.19], [-5.16, -1.05, 29.9], [-6.63, 0.48, 29.76], [-6.66, 3.59, 40.83], [-5.14, 2.02, 41.19], [-5.15, 2.11, 38.9], [-6.66, 3.69, 38.65], [-6.66, 3.63, 36.43], [-5.15, 2.05, 36.64], [-5.06, 2.08, 34.43], [-6.6, 3.61, 34.16], [-6.59, 3.64, 31.95], [-5.09, 2.03, 32.2], [-5.08, 2.12, 29.98], [-6.65, 3.74, 29.75]], "relaxed_positions_A": [[-5.45, 1.04, 6.81], [-7.27, -0.01, 8.24], [-7.26, 2.09, 9.68], [-5.44, 1.05, 12.69], [-7.26, 0.0, 14.12], [-7.26, 2.1, 15.56], [-5.44, 1.05, 18.57], [-7.26, 0.0, 20.01], [-7.26, 2.1, 21.44], [-5.45, 1.08, 24.41], [-7.27, 0.01, 25.79], [-7.36, 2.08, 27.33], [-1.82, 1.04, 6.81], [-3.64, -0.01, 8.24], [-3.63, 2.09, 9.68], [-1.81, 1.05, 12.69], [-3.63, 0.0, 14.12], [-3.63, 2.1, 15.56], [-1.81, 1.05, 18.57], [-3.63, 0.0, 20.01], [-3.63, 2.1, 21.44], [-1.82, 1.09, 24.41], [-3.64, 0.01, 25.79], [-3.64, 2.06, 27.39], [-3.63, 4.18, 6.81], [-5.45, 3.13, 8.24], [-5.45, -1.06, 9.68], [-3.63, 4.19, 12.69], [-5.44, 3.14, 14.12], [-5.44, -1.05, 15.56], [-3.63, 4.19, 18.57], [-5.44, 3.14, 20.01], [-5.44, -1.05, 21.44], [-3.64, 4.17, 24.44], [-5.45, 3.15, 25.88], [-5.42, -1.02, 27.32], [-7.26, -2.1, 6.81], [-0.01, 6.27, 8.24], [-0.0, 2.09, 9.68], [-7.26, -2.1, 12.69], [0.0, 0.0, 14.12], [0.0, 2.1, 15.56], [-7.26, -2.1, 18.57], [0.0, 0.0, 20.01], [0.0, 2.1, 21.44], [-7.24, -2.1, 24.42], [-0.02, 0.02, 25.79], [-8.99, -1.05, 27.33], [-0.0, 4.18, 6.81], [-1.82, 3.13, 8.24], [-1.82, 5.23, 9.68], [0.0, 4.19, 12.69], [-1.81, 3.14, 14.12], [-1.81, 5.24, 15.56], [0.0, 4.19, 18.57], [-1.81, 3.14, 20.01], [-1.81, 5.24, 21.44], [-0.03, 4.19, 24.41], [-1.83, 3.16, 25.88], [-1.86, 5.28, 27.33], [-0.63, 0.24, 40.78], [-8.19, 1.82, 41.14], [-8.19, 1.9, 38.85], [-0.63, 0.34, 38.6], [-0.63, 0.28, 36.38], [-8.19, 1.84, 36.59], [-8.29, 2.18, 34.38], [-0.66, 0.68, 34.19], [-0.75, 0.55, 32.0], [-8.24, 2.18, 32.14], [-7.96, 2.09, 29.91], [-0.59, 0.47, 29.8], [-0.63, 3.38, 40.78], [-8.19, -1.33, 41.14], [-8.19, -1.24, 38.85], [-0.63, 3.48, 38.6], [-0.63, 3.42, 36.38], [-8.19, -1.3, 36.59], [-8.09, -1.04, 34.37], [-0.59, 3.62, 34.18], [-0.49, 3.61, 31.96], [-8.14, -1.21, 32.14], [-8.39, -1.02, 29.92], [-0.64, 3.74, 29.79], [-3.65, 0.24, 40.78], [-2.14, 4.96, 41.14], [-2.14, 5.05, 38.85], [-3.66, 0.34, 38.6], [-3.66, 0.28, 36.38], [-2.14, 4.99, 36.59], [-2.04, 5.24, 34.37], [-3.63, 0.47, 34.2], [-3.49, 0.52, 32.0], [-2.13, 5.11, 32.12], [-2.04, 5.26, 29.92], [-3.68, 0.41, 29.85], [-3.65, 3.38, 40.78], [-2.14, 1.82, 41.14], [-2.14, 1.9, 38.85], [-3.66, 3.48, 38.6], [-3.66, 3.42, 36.38], [-2.14, 1.84, 36.59], [-2.24, 2.19, 34.4], [-3.69, 3.82, 34.18], [-3.78, 3.62, 32.0], [-2.13, 2.24, 32.17], [-2.26, 2.08, 29.97], [-3.62, 3.8, 29.82], [-6.68, 0.24, 40.78], [-5.16, -1.33, 41.14], [-5.17, -1.24, 38.85], [-6.68, 0.34, 38.6], [-6.68, 0.28, 36.38], [-5.17, -1.3, 36.59], [-5.28, -0.98, 34.38], [-6.71, 0.67, 34.18], [-6.79, 0.49, 31.98], [-5.15, -0.97, 32.11], [-5.27, -1.06, 29.92], [-6.64, 0.49, 29.79], [-6.68, 3.38, 40.78], [-5.16, 1.82, 41.14], [-5.17, 1.9, 38.85], [-6.68, 3.48, 38.6], [-6.68, 3.42, 36.38], [-5.17, 1.84, 36.59], [-5.07, 2.11, 34.39], [-6.65, 3.61, 34.18], [-6.56, 3.56, 31.96], [-5.15, 1.91, 32.16], [-5.01, 2.13, 29.96], [-6.69, 3.74, 29.76]], "largest_force_eV_per_A": 0.07}, "notes_on_the_results": {"warnings": ["The Fermi level has reached r²SCAN's own conduction band, whose carriers hold it back, so the barriers are less sure. The edges are read just behind the relaxed atoms."]}, "run_times": ["structure search with the learned potential PET-MAD and D3 (132 atoms): 158 s on 16 vCPUs (AMD EPYC).", "r²SCAN+rVV10 potentials and edges of a bulk crystal in our DFT code (3 atoms): 5 s on 16 vCPUs (AMD EPYC).", "HSE06 band edges of a bulk crystal in our DFT code (3 atoms): 8 s on 16 vCPUs (AMD EPYC).", "r²SCAN+rVV10 relaxation of a slab in our DFT code, 4 runs (60 to 132 atoms): 33 to 2,521 s each on 16 vCPUs (AMD EPYC, Intel Xeon).", "r²SCAN+rVV10 single point of a slab in our DFT code, 3 runs (60 to 132 atoms): 62 to 389 s each on 16 vCPUs (AMD EPYC, Intel Xeon)."]}